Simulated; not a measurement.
{"formula": "Ag3CmF7", "space_group": "Cm", "property": "magnetic ground state among collinear orders", "method": {"name": "r²SCAN", "program": "dft", "known_error": "On compounds of Ce, Yb and the actinides in our tests, it told rightly whether a magnet has a net moment or is an antiferromagnet in 29 of 41, and gave moments to 30 of 43 that have no magnetic order."}, "notes": ["The moments are spins alone, and a site's is that within a sphere whose radius is about 0.4 of its atom's shortest bond.", "A label such as Ag1 counts that element's sites, in the structure's order.", "The values with spin–orbit coupling rest on a further run, with no atom moved and the spins started along c. All the others leave it out.", "The polarisation is averaged over about 0.1 eV.", "Nearly all the compounds of Cm from which the hull is built are copies of like elements' compounds, so a missing competing phase is likelier than usual.", "Without a U, r²SCAN can turn an insulating oxide or halide with moments into a metal.", "r²SCAN can choose the wrong magnetic order in a metal."], "caution": "Some of these results are doubtful; see the notes after them.", "structure": {"cell": {"a": 8.141, "b": 7.815, "c": 6.708, "beta": 125.36}, "sites": [["Ag", "2a", 0, 0, 0], ["Ag", "4b", 0.0126, 0.2373, 0.5053], ["Cm", "2a", 0.5208, 0, 0.9724], ["F", "2a", 0.1994, 0, 0.8536], ["F", "2a", 0.6113, 0, 0.6989], ["F", "2a", 0.8719, 0, 0.2497], ["F", "4b", 0.0847, 0.2801, 0.2355], ["F", "4b", 0.3959, 0.2458, 0.736]], "relaxed_in": "r²SCAN", "starting_structure": "a guess, made by putting other elements into another crystal's structure, with its cell estimated from like compounds, by learned potentials and a fit to DFT's volumes"}, "values": {"magnetic_order": "ferrimagnetic", "kind_of_order_is_decided_in_this_method": true, "net_moment_μB_per_formula_unit": 6.0, "magnetisation_T": 0.4, "site_moments_μB": {"Ag1": -0.09, "Ag2": -0.25, "Cm": 6.27, "F2": -0.06, "F3": -0.05, "F4": -0.04, "F5": -0.03}, "spin_polarisation_at_fermi_level_percent": 100, "whole_band_gap_of_the_insulating_spin_eV": 2.66, "with_spin_orbit": {"sizes_of_spin_moments_μB": {"Ag": {"from": 0.08, "to": 0.22}, "Cm": 6.03}, "net_spin_moment_μB_per_formula_unit": 5.87}, "without_it_on_the_same_k_points": {"sizes_of_spin_moments_μB": {"Ag": {"from": 0.09, "to": 0.25}, "Cm": 6.27}, "net_spin_moment_μB_per_formula_unit": 6.0}, "list_of_orders": [{"order": "parallel spins on Cm with Ag2 opposed", "energy_meV_per_magnetic_atom": 0}, {"order": "spins opposed in none of the Cm–Cm pairs at 5.64 Å and all at 6.71 Å", "energy_meV_per_magnetic_atom": 8.5}, {"order": "spins opposed in all of the Cm–Cm pairs at 5.64 Å and none at 6.71 Å", "energy_meV_per_magnetic_atom": 33}, {"order": "spins opposed in all of the Cm–Cm pairs at 5.64 Å and all at 6.71 Å", "energy_meV_per_magnetic_atom": 38}]}, "ground_state": {"method": "r²SCAN", "program": "dft", "energy_above_hull_meV_per_atom": 80}, "notes_on_the_results": {"notes": ["By their coarse meshes of k-points, the list's energies can be several meV off.", "This is the lowest state found from 12 collinear starts. The list's distances and energies, per Cm, are from rougher runs with fewer k-points, on the structure relaxed from parallel spins. With the full k-points, and relaxed only where that promised a gain, the best other state whose large spins aren't parallel lies 8.5 meV per Cm higher. The list leaves out further states, from +41 up.", "The ground state's Fermi level lies about 0.2 eV below a gap of about 2.1 eV, with 1 hole between them for every 11 atoms. It is a half-metal, with its gap in the minority spin."]}}